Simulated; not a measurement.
{"formula": "LaAs3O9", "space_group": "Cmcm", "property": "orbital make-up of the electronic states", "method": {"name": "r²SCAN, with Löwdin's projections of the states", "program": "our DFT code", "known_error": "In our tests on 61 crystals, our DFT code and VASP agreed within 0.05 eV on a centre and 1 point on a share nine times in ten, but another choice of orbitals often changes a share by 10 to 60% of itself, and typically moves a centre by 0.1 eV, or by 0.3 for an early metal's d and 0.7 for a metal's p."}, "notes": ["Our DFT code projects the states on free atoms' orbitals, made orthogonal by Löwdin's method, and our own script averages over energy, so counts and shares are approximate.", "A shell's centre is the mean energy of the middle 80% of its filled states, over all its element's atoms, and its marks are the means around their 10% and 90% points. Its count includes its share of the bonds, so a formally empty shell has one too.", "What a shell has below the lowest energy that is counted, as in the 2s bands of N, O and F, is left out, so its count can be short.", "Energies are from the valence-band top, and states are counted down to −12 eV, or −17 for As 4s. A shell may have gaps between its marks, so its centre is a mean and needn't be a level. Weight in a distant band can pull a mark far out, and the centre too.", "The shares of the highest filled and the lowest empty state are means over any states that are degenerate with them. Those within 0.3 eV can differ, since a flatter band nearby can outweigh that state.", "The rest of the states lies in shells that aren't named, such as most elements' outer s, or in no orbital, as between the atoms. Most metals' empty p shells aren't projected on, so their neighbours' counts and shares take in part of that weight.", "The d shell of La is wide enough to take in part of the neighbours' states, so its weight in the filled states can be too high.", "The f shell of La is empty in the free atom, so its count is mixed in from other states, and its weight in the filled states depends much on the projection.", "The remaining notes are on the crystal's structure and ground state.", "The gap in r²SCAN is typically 20 to 30% too narrow, by our tests."], "structure": {"cell": {"a": 6.098, "b": 8.327, "c": 11.344}, "sites": [["La", "4c", 0, 0.2527, 0.25], ["As", "4a", 0, 0, 0], ["As", "8f", 0, 0.3845, 0.59], ["O", "4c", 0, 0.566, 0.25], ["O", "8f", 0, 0.1744, 0.6108], ["O", "8f", 0, 0.3956, 0.0694], ["O", "16h", 0.1968, 0.1021, 0.0953]], "relaxed_in": "r²SCAN", "starting_structure": "a guess, made by putting other elements into another crystal's structure, and relaxing or resizing it with learned potentials"}, "values": {"filled_shells": {"La 5d": {"electrons_per_atom": 1.0, "centre_eV": -3.44, "lower_mark_eV": -6.6, "upper_mark_eV": -1.6}, "La 4f": {"electrons_per_atom": 0.2, "centre_eV": -2.41, "lower_mark_eV": -5.8, "upper_mark_eV": -1.0}, "As 4s": {"electrons_per_atom": 0.7, "centre_eV": -10.24, "lower_mark_eV": -12.1, "upper_mark_eV": -6.2}, "As 4p": {"electrons_per_atom": 1.2, "centre_eV": -6.24, "lower_mark_eV": -9.0, "upper_mark_eV": -3.5}, "O 2p": {"electrons_per_atom": 4.9, "centre_eV": -3.05, "lower_mark_eV": -7.3, "upper_mark_eV": -0.9}}, "shares_within_0.3_eV_of_the_valence_band_top_percent": {"O 2p": 98, "the rest": 1}, "shares_within_0.3_eV_of_the_conduction_band_bottom_percent": {"O 2p": 38, "As 4s": 37, "As 4p": 4, "the rest": 21}, "shares_of_the_highest_filled_state_percent": {"O 2p": 99}, "shares_of_the_lowest_empty_state_percent": {"As 4s": 37, "O 2p": 36, "As 4p": 3, "the rest": 23}}, "ground_state": {"method": "r²SCAN", "program": "our DFT code", "energy_above_hull_meV_per_atom": 89, "magnetic_order": "none"}, "notes_on_the_results": {"notes": ["The remaining notes are on the crystal's structure and ground state.", "Another structure of this formula, one built by analogy with a form of LaP₃O₉, in space group C222_1, lies 58 meV per atom below the crystal."]}, "run_times": {"this_property": ["Our DFT code, r²SCAN single point with density of states (26 atoms, 75 k-points, 605-point k-mesh for the density of states): 36 s on 16 vCPUs (Intel Xeon)."]}}